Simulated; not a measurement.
{"series": "Adsorption of Ta(NMe2)5 on the bare nonpolar faces of hexagonal semiconductors", "what_changes": "the compound", "about": "These values are gathered from the members' own records, and the series may have further members that aren't given here. A pair of members is compared in the methods that have both. The methods disagree on it if two put it in opposite orders, each by more than any stated margin, and it's otherwise too close to tell if one is within that margin. Signs are counted likewise. A percentage is null where the mean size is within the margin. Agreement between methods doesn't show that they're right.", "quantities": [{"quantity": "adsorption energy, in eV", "methods_and_checks": ["Plane-wave PAW DFT, with one adsorbate in a periodic slab's cell. A learned potential proposed the poses, r²SCAN+rVV10 relaxed the best, and the other functionals took its lowest structure, which they relaxed again on metals and left as it was elsewhere, so another form may be lower in them. Each value is for the lowest structure found in which the adsorbate stays whole, counted from the clean slab and the free adsorbate, and is negative for binding. A member that reacted in every start, or in effect in its lowest structure, is missing. Reactions weren't searched for and no barrier was calculated, so a member with no remark on a lower product may be only metastable too. Members can also differ in their cell, as each one's coverage shows, and unlike surfaces in their slab's thickness and in how fully they're ended."], "members": [{"member": "bare AlN(10-10)", "note": "0.6 per nm²; Ta bonded to the surface's N at 2.19 Å, with 2 Ta–N bonds much stretched; the search also met a lower product of a reaction, at -5.15 eV in r²SCAN+rVV10; its class is unchecked against measurements; its own record has a doubt", "r²SCAN+rVV10": -3.23, "rev-vdW-DF2": -2.76, "RPBE-D3": -2.9, "HSE06-D3": -3.72, "ωB97M-V": -3.48}, {"member": "bare GaN(10-10)", "note": "0.6 per nm²; Ta bonded to the surface's N at 2.21 Å; the search also met a lower product of a reaction, at -2.68 eV in r²SCAN+rVV10; its class is unchecked against measurements", "r²SCAN+rVV10": -2.49, "rev-vdW-DF2": -1.9, "RPBE-D3": -1.9, "HSE06-D3": -2.72, "ωB97M-V": -2.78}, {"member": "bare wurtzite ZnO(10-10)", "note": "0.5 per nm²; Ta bonded to the surface's O at 2.12 Å; its class is unchecked against measurements", "r²SCAN+rVV10": -2.52, "rev-vdW-DF2": -1.84, "RPBE-D3": -2.38, "HSE06-D3": -2.41, "ωB97M-V": -2.62}], "agreement": {"margin": 0.05, "all methods": {"on_each_member's_sign": {"agree": 3, "disagree": 0}, "on_each_pair's_order": {"agree": 2, "disagree": 1}}, "rev-vdW-DF2 against r²SCAN+rVV10": {"on_each_member's_sign": {"agree": 3, "disagree": 0}, "on_each_pair's_order": {"agree": 2, "disagree": 0, "too_close_to_tell": 1}, "mean_difference": 0.58, "mean_absolute_difference_as_percent_of_the_mean_size": 21.1, "mean_absolute_difference_in_changes_between_members_as_percent_of_their_mean_size": 28.4}, "RPBE-D3 against r²SCAN+rVV10": {"on_each_member's_sign": {"agree": 3, "disagree": 0}, "on_each_pair's_order": {"agree": 2, "disagree": 0, "too_close_to_tell": 1}, "mean_difference": 0.353, "mean_absolute_difference_as_percent_of_the_mean_size": 12.9, "mean_absolute_difference_in_changes_between_members_as_percent_of_their_mean_size": 60.8}, "HSE06-D3 against r²SCAN+rVV10": {"on_each_member's_sign": {"agree": 3, "disagree": 0}, "on_each_pair's_order": {"agree": 2, "disagree": 0, "too_close_to_tell": 1}, "mean_difference": -0.203, "mean_absolute_difference_as_percent_of_the_mean_size": 10.1, "mean_absolute_difference_in_changes_between_members_as_percent_of_their_mean_size": 81.1}, "ωB97M-V against r²SCAN+rVV10": {"on_each_member's_sign": {"agree": 3, "disagree": 0}, "on_each_pair's_order": {"agree": 2, "disagree": 0, "too_close_to_tell": 1}, "mean_difference": -0.213, "mean_absolute_difference_as_percent_of_the_mean_size": 7.8, "mean_absolute_difference_in_changes_between_members_as_percent_of_their_mean_size": 25.7}}}]}